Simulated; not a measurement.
{"formula": "La10As3Se7", "space_group": "C2/m", "property": "orbital make-up of the electronic states", "method": {"name": "r²SCAN+rVV10, with Löwdin's projections of the states", "program": "our DFT code", "known_error": "In our tests on 61 crystals, our DFT code and VASP agreed within 0.05 eV on a centre and 1 point on a share nine times in ten, but another choice of orbitals often changes a share by 10 to 60% of itself, and typically moves a centre by 0.1 eV, or by 0.3 for an early metal's d and 0.7 for a metal's p."}, "notes": ["Our DFT code projects the states on free atoms' orbitals, made orthogonal by Löwdin's method, and our own script averages over energy, so counts and shares are approximate.", "A shell's centre is the mean energy of the middle 80% of its filled states, over all its element's atoms, and its marks are the means around their 10% and 90% points. Its count includes its share of the bonds, so a formally empty shell has one too.", "Energies are from the Fermi level, and states are counted down to −12 eV, or −17 for La 5d, As 4s, As 4p and Se 4p. A shell may have gaps between its marks, so its centre is a mean and needn't be a level. Weight in a distant band can pull a mark far out, and the centre too.", "Densities of states are of both spins, and are converged to about 5%, except beside narrow peaks and in dips. Those at the Fermi level are averaged over about 0.1 eV, so beside a steep edge they take in its tail.", "The rest of the states lies in shells that aren't named, such as most elements' outer s, or in no orbital, as between the atoms. Most metals' empty p shells aren't projected on, so their neighbours' counts and shares take in part of that weight.", "The d shell of La is wide enough to take in part of the neighbours' states, so its weight in the filled states and at the Fermi level can be too high.", "The f shell of La is empty in the free atom, so its count is mixed in from other states, and its weight in the filled states and at the Fermi level depends much on the projection.", "These states are calculated without spin–orbit coupling, which would split Se 4p."], "values": {"filled_shells": {"La 5d": {"electrons_per_atom": 2.1, "centre_eV": null, "lower_mark_eV": null, "upper_mark_eV": -0.4}, "La 4f": {"electrons_per_atom": 0.2, "centre_eV": -2.34, "lower_mark_eV": -4.6, "upper_mark_eV": -0.2}, "As 4s": {"electrons_per_atom": 1.5, "centre_eV": -10.68, "lower_mark_eV": -10.9, "upper_mark_eV": -10.4}, "As 4p": {"electrons_per_atom": 3.7, "centre_eV": -2.74, "lower_mark_eV": -3.5, "upper_mark_eV": -2.2}, "Se 4p": {"electrons_per_atom": 4.5, "centre_eV": -4.37, "lower_mark_eV": -5.1, "upper_mark_eV": -3.6}}, "states_at_the_fermi_level_per_eV_per_atom": 0.46, "mean_states_per_eV_per_atom_in_ranges_from_the_fermi_level": {"−1.5 to 0 eV": 0.23, "−0.3 to 0 eV": 0.4, "0 to 0.3 eV": 0.57, "0 to 1.5 eV": 1.03}, "shares_at_the_fermi_level_percent": {"La 5d": 72, "La 4f": 16, "Se 4p": 4, "As 4p": 3, "the rest": 5}, "states_at_the_fermi_level_per_eV_per_atom_of_its_element": {"La 5d": 0.67, "La 4f": 0.15, "As 4s": 0.002, "As 4p": 0.088, "Se 4p": 0.054}}, "structure": {"cell": {"a": 7.475, "b": 21.61, "c": 7.482, "beta": 109.47}, "sites": [["La", "4i", 0.2465, 0, 0.7544], ["La", "8j", 0.2501, 0.0998, 0.2497], ["La", "8j", 0.2499, 0.2989, 0.2569], ["As", "2a", 0, 0, 0], ["As", "4h", 0, 0.3008, 0.5], ["Se", "2d", 0, 0.5, 0.5], ["Se", "4g", 0, 0.2, 0], ["Se", "4g", 0, 0.3996, 0], ["Se", "4h", 0, 0.0997, 0.5]], "relaxed_in": "r²SCAN+rVV10", "starting_structure": "a guess, made by putting other elements into another crystal's structure, and relaxing or resizing it with learned potentials"}, "ground_state": {"method": "r²SCAN+rVV10", "program": "our DFT code", "energy_above_hull_meV_per_atom": 1, "magnetic_order": "none"}, "notes_on_the_results": {"notes": ["Part of La 5d lies far down, among the s bands, which pull its lower mark down to −8.9 eV, and can pull its centre too, which comes out at −3.21 eV, so neither is given as a value.", "Within 1.5 eV of the Fermi level the density of states, per eV and atom and averaged over about 0.1 eV, is highest (4.25) at the upper end of that range. Within 1.5 eV of the Fermi level it is lowest (0.022) at the lower end of that range."]}, "run_times": {"this_property": ["Our DFT code, r²SCAN+rVV10 single point with density of states (20 atoms, 180 k-points, 10×10×10 k-mesh for the density of states): 10 min on 16 vCPUs (Intel Xeon)."]}}